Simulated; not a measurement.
{"material": "Pm-3m ScPd₃(100) on Pmc2₁ InGaN₂(100) [wurtzite (11-20)]", "family": "metals on semiconductors and insulators", "design": {"substrate": "InGaN2", "film": "ScPd3", "fit": 1}, "method": "One abrupt interface between two stoichiometric slabs in vacuum, at 0 K, with the film strained to the substrate. Indices are on the axes of each space group's standard setting. Each crystal was relaxed beforehand in r²SCAN+rVV10 in VASP. The learned potential PET-MAD ranked its faces and endings, and with D3 chose the arrangement, and but for magnetic metals and some other magnets set the film's thinning and inner displacements and each slab's far face, which DFT holds as they are. r²SCAN+rVV10 in our DFT code (PAW, 480 eV, dipole correction) relaxed up to 6 Å on each side of the interface, and the same atoms of each slab alone, for up to three pairs of endings. The values are those of the pair with the highest work of separation less the cost of its two cuts, which is the potential's less what the bare slabs gain in DFT. Band edges are those of the unstrained bulk crystals in HSE06, plus any spin–orbit shift from r²SCAN in VASP, lined up by the atoms' potentials in each slab's middle, and followed to the interface along any field there.", "check_against_measurements": {"summary": "The barriers were compared with published measurements on 249 pairs, whatever face was measured and with a pair's two barriers related by its measured gap, and were 0.45 eV off for electrons and 0.53 for holes (root mean square), with the largest misses on wide gaps. Their differences between two substrates under one metal beat predicting none, though for electrons only narrowly without the gaps of over 5 eV, but those between two metals on one substrate didn't: they were 0.44 eV off against 0.38, though 70% of those measured at 0.2 eV or more had the right sign. The works were compared with those of 62 pairs, mostly from liquid drops on ceramics or glass and then raised by 28% (the median by which the solid metals' calculated surface energies exceed their liquids' measured surface tensions), and were 0.76 J/m² too high on average, most of all on nitrides, SiC and diamond, and their differences were worse than predicting none (1.04 against 0.54 J/m²). The dipole is unchecked. Where two metals' barriers were calculated to differ by 0.65 eV or more, the measured difference was typically a third of that, so a ranking of metals is the calculation's, and may not hold in real contacts. The 25 electron barriers that were calculated at 0.6 eV or less, with 1.5 eV or more for holes, were 0.5 eV too low on average. About a fifth of the library was added after this comparison: most of its magnets, ordered alloys and semimetals, every crystal of over 24 atoms, and those with Pr, Nd or a noble gas. Eleven electron barriers with those metals, seven of them Cr's, were then 0.77 eV off, or 0.43 without Cr on BN, which was 2.2 eV too low. Three more were stopped unfinished.", "properties": {"electron barrier": {"bar": "missed, with an error in a change of substrate of 0.63 eV, against a bar of 0.40 and 1.31 for predicting no change", "least_change_taken_as_resolved": "0.65 eV"}, "hole barrier": {"bar": "missed, with an error in a change of substrate of 0.80 eV, against a bar of 0.40 and 1.71 for predicting no change", "least_change_taken_as_resolved": "0.8 eV"}}, "failed": {"a barrier's change between two metals on one substrate": "an error of 0.44 eV, against a bar of 0.40 and 0.38 for predicting no change", "work of separation": "an error in a change of 1.04 J/m², against a bar of 0.45 and 0.54 for predicting no change"}}, "known_limit": "Against measurements of liquid metals on crystals with a gap, this method's works of separation did worse than predicting no change. They are those of ideal, clean faces, and can be many times the measured ones, above all on diamond, SiC and nitrides.", "warnings": ["Under this face, InGaN₂'s ordered cell has planes with unlike shares of In and Ga, where a random alloy's are alike. So its bare levels and the values belong to this ordering and ending, and needn't be the alloy's.", "InGaN₂ is a small ordered cell, which stands for a crystal whose mixed atoms are usually disordered. Its gap and band edges may differ from a random one's by a few tenths of an eV.", "Nothing tests how far the two crystals would react in time, or whether this interface could be grown. Other faces, endings or oxygen contents can give very different values."], "substrate": {"formula": "InGaN2", "space_group": "Pmc2_1", "lattice_lengths_A": [3.341, 5.848, 5.45], "face": "(100)", "cells_in_the_ending": 1, "outer_planes_before_relaxing": "In₂N₂, Ga₂N₂ at 1.7 Å", "on_the_relaxed_bare_face": "each element's outermost atom lies at a depth of 0.0 Å for N, 0.1 Å for In and 1.6 Å for Ga", "hse06_gap_eV": 1.59, "r2scan_rvv10_gap_without_spin_orbit_coupling_eV": 0.82, "spin_orbit_coupling_included": true, "bare_ionisation_energy_eV": 5.53, "bare_electron_affinity_eV": 3.94}, "film": {"formula": "ScPd3", "space_group": "Pm-3m", "lattice_lengths_A": [3.966, 3.966, 3.966], "face": "(100)", "cells_in_the_ending": 1, "outer_planes_before_relaxing": "ScPd, Pd₂ at 2.0 Å", "on_the_relaxed_bare_face": "each element's outermost atom lies at a depth of 0.0 Å for Pd and 0.1 Å for Sc", "note": "The lattice lengths are the unstrained crystal's, and the bare levels the strained film's.", "bare_work_function_eV": 4.1}, "fit": "2 cells of ScPd₃(100) on 1 of InGaN₂(100), with [01-1] along [001], in 31.9 Å² and 80 atoms; the film is strained by +4.3% and −2.8% in the plane and −0.6% along its normal", "values": {"electron_barrier_eV": 0.38, "hole_barrier_eV": 1.21, "work_of_separation_J_per_m2": 3.39, "shortest_distance_across_A": 2.03, "interface_dipole_eV": -0.22}, "standard_errors": {}, "definitions": {"electron_barrier_eV": "The substrate's conduction edge less the Fermi level.", "hole_barrier_eV": "The Fermi level less the substrate's valence edge.", "work_of_separation_J_per_m2": "The energy to part the interface into two relaxed slabs, with the film still strained.", "shortest_distance_across_A": "The shortest distance between an atom of the substrate and one of the film.", "interface_dipole_eV": "How far joining raises the film's levels against the substrate's, from where a common vacuum level puts them."}, "search": ["the learned potential PET-MAD, with D3's dispersion, relaxed 32 placings of 4 pairs of endings, and has a work of separation of 3.57 J/m² for this one", "InGaN₂ ends, before relaxing and in one cell of its face, in In₂N₂, Ga₂N₂ at 1.7 Å", "ScPd₃ ends, before relaxing and in one cell of its face, in ScPd, Pd₂ at 2.0 Å", "InGaN₂'s indices are on its ordered cell's axes, and its (100) is the (11-20) face of its parent wurtzite"], "other_endings": ["in the same DFT with InGaN₂ ending in Ga₂N₂, In₂N₂ at 1.7 Å, which ranks 0.34 J/m² behind: electron barrier 0.03 eV, hole barrier 1.56 eV, dipole −1.05 eV and work of separation 3.05 J/m², with a bare ionisation energy of 6.71 eV for InGaN₂ and Sc–N nearest across (its joined cell's furthest atom, of Sc, moved 0.19 Å; less sure, for charge in r²SCAN's own bands)"], "bonding": "shortest distance across 2.03 Å (Sc–N, the film's atom first); contacts within 1.17 times their covalent radii and 0.7 Å of both atoms' shortest: Sc–N 6.3 per nm² at 2.03 Å, Pd–In 6.3 per nm² at 2.58 Å", "structure": {"cell_A": [[5.45, 0.0, 0.0], [0.0, 5.848, 0.0], [0.0, 0.0, 48.0]], "symbols": "Ga Ga N N In In N N Ga Ga N N In In N N Ga Ga N N In In N N Ga Ga N N In In N N Ga Ga N N In In N N Ga Ga N N In In N N Ga Ga N N In In N N Pd Pd Sc Pd Pd Pd Sc Pd Pd Pd Sc Pd Pd Pd Sc Pd Pd Pd Sc Pd Pd Pd Sc Pd", "substrate_atoms": 56, "positions_from_the_learned_potential_A": [[2.82, 3.64, 7.38], [0.09, 2.21, 7.38], [4.62, 3.78, 7.06], [1.89, 2.07, 7.06], [5.43, 4.88, 8.69], [2.7, 0.97, 8.7], [2.15, 4.76, 8.8], [4.87, 1.09, 8.8], [2.74, 3.85, 10.47], [0.01, 2.0, 10.47], [4.68, 3.78, 10.42], [1.96, 2.07, 10.42], [0.0, 4.84, 12.11], [2.73, 1.01, 12.11], [2.17, 4.77, 12.11], [4.9, 1.08, 12.11], [2.73, 3.86, 13.78], [0.01, 1.99, 13.78], [4.68, 3.76, 13.78], [1.95, 2.09, 13.78], [0.0, 4.84, 15.45], [2.73, 1.01, 15.45], [2.17, 4.77, 15.45], [4.9, 1.08, 15.45], [2.73, 3.86, 17.12], [0.01, 1.99, 17.12], [4.68, 3.76, 17.12], [1.95, 2.09, 17.12], [0.0, 4.84, 18.79], [2.73, 1.01, 18.79], [2.17, 4.77, 18.79], [4.9, 1.08, 18.79], [2.73, 3.86, 20.46], [0.01, 1.99, 20.46], [4.68, 3.76, 20.46], [1.95, 2.09, 20.46], [0.0, 4.84, 22.13], [2.73, 1.01, 22.13], [2.17, 4.77, 22.13], [4.9, 1.08, 22.13], [2.73, 3.86, 23.8], [0.01, 1.99, 23.8], [4.68, 3.76, 23.8], [1.95, 2.09, 23.8], [5.45, 4.84, 25.48], [2.72, 1.01, 25.48], [2.17, 4.77, 25.45], [4.89, 1.08, 25.45], [2.71, 3.87, 27.12], [5.43, 1.97, 27.12], [4.65, 3.75, 27.14], [1.93, 2.09, 27.14], [5.36, 4.77, 28.86], [2.64, 1.08, 28.87], [2.14, 4.77, 28.75], [4.87, 1.08, 28.74], [0.96, 0.0, 40.94], [3.68, 0.0, 40.94], [5.04, 1.46, 39.11], [5.04, 4.39, 39.03], [0.96, 0.0, 37.09], [3.68, 0.0, 37.09], [5.04, 1.45, 35.13], [5.04, 4.41, 35.16], [0.96, 5.85, 33.17], [3.69, 0.0, 33.16], [5.08, 1.49, 30.74], [5.04, 4.3, 31.4], [3.68, 2.93, 40.94], [0.96, 2.93, 40.94], [2.32, 4.39, 39.11], [2.32, 1.46, 39.03], [3.68, 2.93, 37.09], [0.96, 2.92, 37.09], [2.32, 4.4, 35.13], [2.32, 1.44, 35.16], [3.68, 2.92, 33.25], [0.96, 2.92, 33.26], [2.36, 4.35, 30.74], [2.31, 1.55, 31.4]], "relaxed_positions_A": [[2.82, 3.64, 7.38], [0.09, 2.21, 7.38], [4.62, 3.78, 7.06], [1.89, 2.07, 7.06], [5.43, 4.88, 8.69], [2.7, 0.97, 8.7], [2.15, 4.76, 8.8], [4.87, 1.09, 8.8], [2.74, 3.85, 10.47], [0.01, 2.0, 10.47], [4.68, 3.78, 10.42], [1.96, 2.07, 10.42], [0.0, 4.84, 12.11], [2.73, 1.01, 12.11], [2.17, 4.77, 12.11], [4.9, 1.08, 12.11], [2.73, 3.86, 13.78], [0.01, 1.99, 13.78], [4.68, 3.76, 13.78], [1.95, 2.09, 13.78], [0.0, 4.84, 15.45], [2.73, 1.01, 15.45], [2.17, 4.77, 15.45], [4.9, 1.08, 15.45], [2.73, 3.86, 17.12], [0.01, 1.99, 17.12], [4.68, 3.76, 17.12], [1.95, 2.09, 17.12], [0.0, 4.84, 18.79], [2.73, 1.01, 18.79], [2.17, 4.77, 18.79], [4.9, 1.08, 18.79], [2.73, 3.86, 20.46], [0.01, 1.99, 20.46], [4.68, 3.76, 20.46], [1.95, 2.09, 20.46], [0.0, 4.84, 22.13], [2.73, 1.01, 22.13], [2.17, 4.77, 22.13], [4.9, 1.08, 22.13], [2.73, 3.86, 23.8], [0.01, 1.99, 23.8], [4.68, 3.76, 23.8], [1.95, 2.09, 23.8], [5.45, 4.84, 25.48], [2.72, 1.01, 25.48], [2.17, 4.77, 25.45], [4.89, 1.08, 25.45], [2.71, 3.87, 27.12], [5.44, 1.98, 27.12], [4.66, 3.76, 27.14], [1.94, 2.09, 27.14], [5.36, 4.76, 28.88], [2.63, 1.09, 28.88], [2.16, 4.76, 28.75], [4.88, 1.09, 28.75], [0.95, 0.0, 40.93], [3.67, 0.0, 40.93], [5.03, 1.46, 39.09], [5.03, 4.39, 39.02], [0.94, 0.0, 37.07], [3.67, -0.0, 37.07], [5.03, 1.45, 35.13], [5.03, 4.41, 35.13], [0.95, 5.85, 33.13], [3.67, 0.01, 33.13], [5.06, 1.49, 30.73], [5.02, 4.31, 31.39], [3.67, 2.93, 40.93], [0.95, 2.93, 40.93], [2.31, 4.39, 39.09], [2.31, 1.46, 39.02], [3.67, 2.93, 37.07], [0.94, 2.92, 37.07], [2.31, 4.4, 35.13], [2.31, 1.44, 35.13], [3.67, 2.92, 33.22], [0.94, 2.93, 33.22], [2.34, 4.36, 30.73], [2.3, 1.53, 31.39]], "largest_force_eV_per_A": 0.023}, "run_times": ["structure search with the learned potential PET-MAD and D3 (80 atoms): 164 s on 16 vCPUs (Intel Xeon).", "r²SCAN+rVV10 potentials and edges of a bulk crystal in our DFT code (8 atoms): 4 s on 16 vCPUs (AMD EPYC).", "HSE06 band edges of a bulk crystal in our DFT code (8 atoms): 22 s on 16 vCPUs (AMD EPYC).", "r²SCAN+rVV10 relaxation of a slab in our DFT code, 5 runs (24 to 80 atoms): 41 to 539 s each on 16 vCPUs (AMD EPYC, Intel Xeon).", "r²SCAN+rVV10 single point of a slab in our DFT code, 5 runs (24 to 80 atoms): 16 to 153 s each on 16 vCPUs (AMD EPYC)."]}